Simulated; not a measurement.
{"property": "local vibrational modes of a defect", "host": "zinc-blende BAs", "formula": "BAs", "defect": "As on a site of B paired with an interstitial H", "symbol": "As_B–H_i", "charge": "-1", "space_group_of_the_host": "F-43m", "series": ["Local modes of an interstitial H paired with another defect, in zinc-blende BAs", "Local modes of As_B–H_i in zinc-blende BAs, by charge", "Local modes of As_B–H_i(-1) across hosts"], "method": "Every value is calculated by DFT, and not measured, in the plane-wave PAW program VASP 6.6.1, and is in the meta-GGA r²SCAN unless it's under another method's name. The cell has 64 sites, on the lattice of r²SCAN in our DFT code, with a shifted 2×2×2 k-mesh, a cutoff of 500 eV and the PAW files As_GW, B_GW and H_GW. Its charge has a uniform background, and its forces no correction for that. Each run began with a rough one in PBEsol, from neutral atoms, whose mismatch in charge can set off a BRMIX warning there. The form and spin that it starts from were the lowest at this charge in HSE06, in a search of many sites, shapes and spins in our DFT code, on an earlier build, in which this charge is stable for some Fermi levels. That leaves out states whose carrier spreads into the host's bands. Such a search misses a lower form in about 4% of cases. r²SCAN relaxed that start, and moved the light atom (H#1) by ±0.02 Å along three axes. The other force constants began as the perfect supercell's in r²SCAN, with guessed springs for new bonds. Those that a local mode needs were then calculated, by further moves along it, until at least 95% of it lay along calculated moves. That analysis is by our own code. To compare methods, r²SCAN, the screened hybrid HSE06 and the GGAs PBEsol and RPBE were each set to relax the defect in a cell of 64 sites with one k-point, and to move it there along the highest of those modes, up to three (only the highest of a degenerate set), allowing for a small change in their shape. All keep that one lattice. Each method's own would change its values. A stretch's anharmonic levels solve Schrödinger's equation on r²SCAN's curve along that mode alone. That leaves out its coupling to bends, rotation and the neighbours' own motion, which matters most for H between two atoms or in a strong hydrogen bond. There is no dispersion term, spin–orbit coupling, temperature or zero-point expansion of the lattice.", "lab_check": "For modes of H, r²SCAN passed a check against 43 measured lines, mostly stretches, in Si, Ge, III–V and II–VI compounds and oxides. Taking the anharmonic fundamental where one is given, it was 3.3% off on average and 12% at worst, and its changes between defects in one host were 15% off, with the right sign in all 61 that were over 3%. Ten of those stretches have only a harmonic value, which was 5% too high on average. With the same anharmonic shifts, HSE06 was about 4% off (mostly too high), PBEsol 6% (mostly too low) and RPBE 3%. Over both H and heavier atoms, 45 isotope shifts were 4.6% off. Most of the measured lines were read in abstracts, reviews and tables, and no mode in a gap of the host's bands was among them.", "known_error": "No larger cell was tried in this host. In silicon, a cell of this size with this k-mesh mostly gave wavenumbers up to 3% lower than one of 216 sites, and another structure for H beside Pt or Ag. Harder PAW files at 950 eV changed 115 defects' modes by 0.5% on average and 7% at most. Moving every atom changed three defects' by at most 0.2%. A mode near a band's edge can count as local in one cell and not in another, and one can be missed if it's weakly localised, above all in a gap, or if it lies mostly on a displaced neighbour. Under 1,000 cm⁻¹ HSE06's values, which come from its forces, are now and then rough. ", "definitions": "A local mode here lies outside the perfect crystal's phonon bands (over 1% above their top, or in a gap and 2.5% clear of them), and has at least 30% of its kinetic energy on the light atoms and their neighbours. The defect's other atoms may have modes of their own, which are given apart, and only where they were calculated and lie over 2% above the bands. The point group is that of the atoms within about 3 Å of the defect, to 0.05 Å. Modes that it makes degenerate are given as one, at their mean, since the cell's shape and its k-points can split them, and can lower the point group too. Wavenumbers are harmonic unless they're called anharmonic, and are for each element's commonest isotope. Whether a mode shows in infrared absorption or Raman scattering isn't calculated. A light atom's force constants and own wavenumbers are with every other atom held, along its three principal axes, and aren't lines of a spectrum. Its quartiles are those of the wavenumbers among which its kinetic energy along that axis is shared once all atoms move. Inside the host's bands these are rough, since they rest mostly on the perfect crystal's force constants, and are no sharp lines. A small v is a vacancy.", "notes": ["In the search this charge was stable over less than 0.15 eV of Fermi levels in HSE06, so it may not occur in equilibrium."], "structure_in_r²SCAN": {"shape": "One As lies 0.33 Å from a 4-fold site of B, with 1 H at 1.58 Å and 4 As at 2.39 to 2.58 Å. One H lies between the sites, with 1 As at 1.58 Å. Those two atoms are 1.58 Å apart.", "point_group": "C3v", "atoms_Å": {"H#1": "0.000 0.000 0.000", "As#2": "0.910 0.910 0.910"}, "largest_force_left_eV/Å": 0.009}, "electrons_in_r²SCAN": {"net_spin_μB": 0, "least_gap_within_one_spin_at_the_k_point_eV": 0.44, "energies_of_other_net_spins_above_it_unrelaxed_with_64_sites_and_one_k_point_eV": {"2 μB": 0.72}}, "top_of_the_host's_phonon_bands_in_r²SCAN": "732 cm⁻¹, from the force constants of a perfect cell of 216 sites. Those lack the long-range field of the longest longitudinal optical waves, which may lie higher, or in a gap. Without that field a gap among the optical bands can also close, and a mode in it then isn't listed.", "local_modes": [{"r²SCAN_wavenumber_cm⁻¹": 1855, "degeneracy": 1, "lies": "154% above the host's phonon bands", "motion": "It mainly stretches As#2–H#1.", "shares_of_its_kinetic_energy": {"H#1": 0.99}, "moves_for_a_longest_of_1": {"H#1": "-0.58 -0.58 -0.58"}, "changes_of_bonds_with_those_moves": {"H#1–As#2": 1.01}, "direction_of_H#1's_move": "0° from a ⟨111⟩ direction", "isotopes_in_r²SCAN": [{"change": "D in place of H at H#1", "wavenumber_cm⁻¹": 1317, "shift_cm⁻¹": -538.0, "ratio_of_H's_to_D's": 1.409}], "anharmonic_in_r²SCAN": {"fundamental_cm⁻¹": 1785, "change_from_the_harmonic_%": -3.8, "first_overtone_cm⁻¹": 3506, "fundamental_with_D_cm⁻¹": 1281, "ratio_of_H's_to_D's": 1.393, "change_in_As#2–H#1_in_Å_and_energy_in_eV": ["-0.344 1.394", "-0.172 0.251", "0.000 0.000", "0.172 0.143", "0.344 0.453", "0.516 0.831"], "notes": ["Of the terms that are left out, the neighbours' giving way to its mean pull would by itself lower it by roughly 2%."]}, "by_method_with_64_sites_and_one_k_point_cm⁻¹": {"r²SCAN": 1824, "HSE06": 1817, "PBEsol": 1658, "RPBE": 1696}, "methods'_range_as_%_of_their_mean": 9.5}, {"r²SCAN_wavenumber_cm⁻¹": 978, "degeneracy": 2, "split_in_this_cell_into_cm⁻¹": [978, 978], "lies": "34% above the host's phonon bands", "motion": "H#1 moves across its bond to As#2: a bend, or wag.", "shares_of_its_kinetic_energy": {"H#1": 0.99}, "isotopes_in_r²SCAN": [{"change": "D in place of H at H#1", "no_value": "It then mixes with other modes, or no longer counts as local."}], "by_method_with_64_sites_and_one_k_point_cm⁻¹": {"r²SCAN": 975, "HSE06": 995, "PBEsol": 919, "RPBE": 935}, "methods'_range_as_%_of_their_mean": 8.0}], "light_atoms_in_r²SCAN": [{"atom": "H#1", "neighbours_Å": {"As#2": 1.577}, "principal_axes": [{"axis": "-0.58 -0.58 -0.58", "force_constant_eV/Å²": 12.7, "own_wavenumber_cm⁻¹": 1848, "quartiles_cm⁻¹": [1850, 1850, 1850]}, {"axis": "0.35 -0.81 0.46", "force_constant_eV/Å²": 3.52, "own_wavenumber_cm⁻¹": 974, "quartiles_cm⁻¹": [980, 980, 980]}, {"axis": "-0.74 0.07 0.67", "force_constant_eV/Å²": 3.51, "own_wavenumber_cm⁻¹": 974, "quartiles_cm⁻¹": [980, 980, 980]}], "harmonic_zero_point_energy_saved_by_D_meV": 69}], "bonds_by_method_with_64_sites_and_one_k_point_Å": {"H#1–As#2": {"r²SCAN": 1.585, "HSE06": 1.593, "PBEsol": 1.632, "RPBE": 1.621}}, "host_crystal": {"primitive_cell_Å": ["2.3922 -2.3922 0.0000", "-2.3922 0.0000 -2.3922", "2.3922 2.3922 0.0000"], "supercell_matrices": {"64 sites": [[-2, 0, 2], [-2, 0, -2], [-2, -4, -2]]}}, "run_times": ["r²SCAN relaxation, force constants and local modes, in VASP, in the small cell, on a 2×2×2 k-mesh (65 atoms): 1,864 s on 16 vCPUs (AMD EPYC).", "r²SCAN relaxation and displacements, in VASP, in the small cell (65 atoms): 298 s on 16 vCPUs (AMD EPYC).", "HSE06 relaxation and displacements, in VASP, in the small cell (65 atoms): 298 s on 32 vCPUs (Intel Xeon).", "PBEsol relaxation and displacements, in VASP, in the small cell (65 atoms): 99 s on 16 vCPUs (AMD EPYC).", "RPBE relaxation and displacements, in VASP, in the small cell (65 atoms): 104 s on 16 vCPUs (AMD EPYC).", "r²SCAN single point at another spin, in VASP, in the small cell (65 atoms): 47 s on 16 vCPUs (AMD EPYC)."]}